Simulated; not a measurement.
{"title": "Ordered monolayers of R–PO(OH)₂ (R = 1H,1H,2H,2H-perfluorodecyl) on bare RuAl(110)", "method": "Plane-wave PAW DFT in VASP 6.6.1, at 0 K with no vibrations. rev-vdW-DF2 relaxed the structures, and r²SCAN+rVV10, optB88-vdW and BEEF-vdW are single points on those. The three vdW-DFs use VASP's recommended PAW datasets at 500 eV, and r²SCAN+rVV10 harder ones at 600 eV. The single points have real-space projectors, a dipole correction and on a metal a finer mesh of k-points than the relaxations. Smearing is Gaussian, of 0.15 eV on a metal and otherwise 0.03, and energies are extrapolated to none. At each density, rigid molecules with extended chains were packed from random starts, the learned potential PET-MAD-S with D3 relaxed and varied the best of those, and DFT relaxed the lowest few. The free molecule is the lowest of up to four conformers, with its chain extended. A second search on the potential began from the lowest arrangements of the heads and their protons that it had found with ethyl tails.", "known_errors": "This kind of calculation missed our marks against measured monolayers, each of which was compared at its measured density, or else at the one with the lowest energy per molecule. For 33 layers the change of work function was off by 0.5 to 0.6 eV (69 to 87%, by the functional), mostly too negative, which is about as poor as guessing one value. Only 8 of those were measured from a clean face, and there rev-vdW-DF2 was off by 0.4 eV (56%). The tilts of 22 were off by 23° (109%), mostly too large. The thicknesses of 13 were off by 18%, and the densities of 18 by 19%, both mostly too small. The energies are unchecked. A second, harder search of 55 random layers found a packing over 0.1 eV lower for 3 of them, by up to 0.3 eV (16%). It moved their changes of work function, which depend strongly on the packing, by about 0.14 eV (12%) on average, and by up to 1.6 eV. Finer k-points moved 16 layers' energies by at most 0.02 eV (0.3% on average). The layer is a perfect crystal with at most three molecules in its cell, on a flat face. So small a cell can space the heads unevenly, which overstates a layer's crowding. A real layer has disordered chains, domains and pinholes, and may rebuild the face, as thiolates do on Cu, Ag and Au by binding adatoms. The search started from the stated form of the head, with acidic protons free to move, so another form may be lower. No barrier to forming the layer, or to its falling apart, was calculated. The energies leave out the entropy that a gas loses on binding, and any solvent, so they don't by themselves say which density forms. ", "face": {"name": "bare RuAl(110)", "made": "The slab was cut from the bulk crystal, with 4 atomic layers. The lowest 2 are held at the bulk's places. It keeps the lattice constants of r²SCAN+rVV10, and was relaxed again in each layer's own cell.", "caveat": "In r²SCAN+rVV10 this slab is slightly lower with weak magnetic moments, which may be an artefact of the functional."}, "molecule": {"formula": "C₁₀H₆F₁₇O₃P", "smiles": "OP(=O)(O)CCC(F)(F)C(F)(F)C(F)(F)C(F)(F)C(F)(F)C(F)(F)C(F)(F)C(F)(F)F", "R": "1H,1H,2H,2H-perfluorodecyl"}, "equation": "R–PO(OH)₂ → RPO₃H* + ½ H₂", "notation": "* marks what is on the face, and a negative energy is downhill from the clean face and the gas. A tilt is from the face's normal, and the thickness runs from the clean face's highest atom to each molecule's highest, both other than H, and is averaged over the cell's molecules. The change of work function is that of the vacuum level over the face, against that under the slab.", "layers": [{"molecules_per_nm²": 3.19, "area_per_molecule_Å²": 31.3, "molecules_in_the_cell": 2, "k_points": "4×8", "energy_of_the_equation_per_molecule_eV": {"rev-vdW-DF2": -2.55, "r²SCAN+rVV10": -2.76, "optB88-vdW": -3.14, "BEEF-vdW": -2.39}, "energy_per_area_in_rev-vdW-DF2_eV_per_nm²": -8.1, "change_of_work_function_eV": {"rev-vdW-DF2": -0.11, "r²SCAN+rVV10": -0.13, "optB88-vdW": -0.08, "BEEF-vdW": 0.02}, "work_function_of_the_clean_slab_eV": {"rev-vdW-DF2": 4.97, "r²SCAN+rVV10": 4.82, "optB88-vdW": 4.92, "BEEF-vdW": 4.91}, "tilt_of_each_tail_degrees": [38, 37], "thickness_Å": 14.5, "gauche_bonds_within_the_cell's_tails": 0, "each_molecule's_bonds_to_the_face_Å": ["O–Al 1.91, O–Al 1.91", "O–Ru 2.20, O–Ru 2.39"], "packings_relaxed_with_the_potential": 236, "DFT's_other_packings_above_it_eV_per_molecule": [0.02, 0.06, 0.11, 0.13]}, {"molecules_per_nm²": 2.66, "area_per_molecule_Å²": 37.6, "molecules_in_the_cell": 1, "k_points": "6×8", "energy_of_the_equation_per_molecule_eV": {"rev-vdW-DF2": -2.38, "r²SCAN+rVV10": -2.55, "optB88-vdW": -3.02, "BEEF-vdW": -2.26}, "energy_per_area_in_rev-vdW-DF2_eV_per_nm²": -6.3, "change_of_work_function_eV": {"rev-vdW-DF2": -0.71, "r²SCAN+rVV10": -0.8, "optB88-vdW": -0.7, "BEEF-vdW": -0.64}, "work_function_of_the_clean_slab_eV": {"rev-vdW-DF2": 4.94, "r²SCAN+rVV10": 4.81, "optB88-vdW": 4.91, "BEEF-vdW": 4.91}, "tilt_of_each_tail_degrees": [47], "thickness_Å": 12.5, "gauche_bonds_within_the_cell's_tails": 0, "each_molecule's_bonds_to_the_face_Å": ["O–Al 1.90, O–Al 1.92"], "packings_relaxed_with_the_potential": 240, "DFT's_other_packings_above_it_eV_per_molecule": [0.04, 0.07, 0.16]}, {"molecules_per_nm²": 2.28, "area_per_molecule_Å²": 43.9, "molecules_in_the_cell": 2, "k_points": "4×6", "energy_of_the_equation_per_molecule_eV": {"rev-vdW-DF2": -2.37, "r²SCAN+rVV10": -2.59, "optB88-vdW": -2.93, "BEEF-vdW": -2.16}, "energy_per_area_in_rev-vdW-DF2_eV_per_nm²": -5.4, "change_of_work_function_eV": {"rev-vdW-DF2": -1.36, "r²SCAN+rVV10": -1.42, "optB88-vdW": -1.35, "BEEF-vdW": -1.28}, "work_function_of_the_clean_slab_eV": {"rev-vdW-DF2": 4.94, "r²SCAN+rVV10": 4.82, "optB88-vdW": 4.93, "BEEF-vdW": 4.92}, "tilt_of_each_tail_degrees": [57, 53], "thickness_Å": 11.5, "gauche_bonds_within_the_cell's_tails": 1, "each_molecule's_bonds_to_the_face_Å": ["O–Al 1.90, O–Al 1.93", "O–Al 1.91, O–Ru 2.32"], "packings_relaxed_with_the_potential": 239, "DFT's_other_packings_above_it_eV_per_molecule": [0.01, 0.17]}], "between_the_densities": {"molecules_per_nm²_with_the_lowest_energy_per_molecule": {"rev-vdW-DF2": 3.19, "r²SCAN+rVV10": 3.19, "optB88-vdW": 3.19, "BEEF-vdW": 3.19}, "one_density_is_within_0.05_eV_of_the_lowest_in_every_method": true, "energy_of_each_added_molecule_eV": {"from 2.28 to 2.66 per nm²": {"rev-vdW-DF2": -2.4, "r²SCAN+rVV10": -2.3, "optB88-vdW": -3.6, "BEEF-vdW": -2.8}, "from 2.66 to 3.19 per nm²": {"rev-vdW-DF2": -3.4, "r²SCAN+rVV10": -3.8, "optB88-vdW": -3.8, "BEEF-vdW": -3.0}}, "note": "An added molecule's energy is a small difference between two layers, which magnifies their errors several times."}, "structure_of_one_layer": {"molecules_per_nm²": 3.19, "cell_Å": [[-8.93, 8.42, 0.0], [-2.977, -4.21, 0.0], [0.0, 0.0, 42.0]], "atoms_Å": ["Ru -2.98 2.10 1.00 held", "Al -4.47 4.21 1.00 held", "Ru -5.95 4.21 3.10 held", "Al -7.44 2.10 3.10 held", "Ru -8.93 2.10 5.21", "Al -7.43 4.21 5.25", "Ru -8.93 4.20 7.37", "Al -7.45 6.33 7.34", "Ru -8.93 6.31 1.00 held", "Al -1.49 0.00 1.00 held", "Ru -2.98 0.00 3.10 held", "Al -4.47 -2.10 3.10 held", "Ru -2.96 2.10 5.24", "Al -4.47 0.00 5.19", "Ru -5.97 0.01 7.27", "Al -4.47 2.09 7.35", "Ru -2.98 -2.10 1.00 held", "Al -4.47 0.00 1.00 held", "Ru -5.95 0.00 3.10 held", "Al -4.47 2.10 3.10 held", "Ru -5.95 2.11 5.21", "Al -4.48 4.21 5.20", "Ru -5.94 4.20 7.42", "Al -7.45 2.10 7.29", "Ru -8.93 2.10 1.00 held", "Al -10.42 4.21 1.00 held", "Ru 0.00 0.00 3.10 held", "Al -1.49 -2.10 3.10 held", "Ru -3.00 -2.14 5.28", "Al -1.52 -0.03 5.12", "Ru -2.93 0.06 7.22", "Al -4.50 -2.03 7.58", "Ru -5.95 2.10 1.00 held", "Al -7.44 4.21 1.00 held", "Ru -8.93 4.21 3.10 held", "Al -7.44 6.31 3.10 held", "Ru -8.93 6.32 5.22", "Al -10.37 4.20 5.19", "Ru -3.02 -4.17 7.15", "Al -1.44 -2.13 7.39", "O -4.18 -2.29 9.45", "P -2.84 -1.95 10.12", "O -1.77 -1.43 9.13", "O -2.25 -3.22 10.87", "C -3.13 -0.66 11.34", "C -4.30 -0.94 12.28", "C -4.60 0.28 13.13", "F -5.01 1.34 12.33", "F -3.44 0.69 13.77", "C -5.70 0.03 14.20", "F -6.85 -0.32 13.53", "F -5.29 -1.04 14.95", "C -6.03 1.22 15.17", "F -6.59 2.23 14.42", "F -4.87 1.67 15.72", "C -7.03 0.86 16.34", "F -8.18 0.40 15.78", "F -6.46 -0.12 17.09", "C -7.38 2.06 17.29", "F -6.22 2.53 17.83", "F -7.97 3.05 16.55", "C -8.36 1.70 18.46", "F -7.82 0.67 19.19", "F -9.55 1.29 17.92", "C -8.66 2.88 19.45", "F -7.49 3.28 20.04", "F -9.19 3.92 18.76", "C -9.65 2.53 20.61", "F -10.85 2.14 20.14", "F -9.15 1.55 21.40", "F -9.83 3.64 21.36", "H -1.41 -3.56 10.43", "H -3.32 0.25 10.74", "H -2.19 -0.50 11.90", "H -4.08 -1.79 12.96", "H -5.21 -1.19 11.71", "O -6.20 4.13 9.61", "P -7.43 4.80 10.17", "O -8.82 4.25 9.75", "O -7.51 6.37 9.73", "C -7.31 4.88 11.97", "C -8.46 5.69 12.58", "C -8.16 6.16 13.98", "F -7.08 7.03 13.96", "F -7.80 5.11 14.78", "C -9.37 6.90 14.63", "F -9.57 8.07 13.92", "F -10.48 6.11 14.45", "C -9.25 7.25 16.15", "F -8.08 7.94 16.33", "F -9.19 6.08 16.85", "C -10.44 8.10 16.72", "F -10.37 9.35 16.18", "F -11.61 7.51 16.35", "C -10.42 8.23 18.29", "F -10.72 7.01 18.82", "F -9.17 8.61 18.68", "C -11.45 9.28 18.84", "F -12.66 9.09 18.23", "F -11.00 10.53 18.53", "C -11.67 9.21 20.39", "F -12.26 8.03 20.71", "F -10.46 9.29 21.01", "C -12.58 10.34 20.98", "F -12.03 11.56 20.83", "F -13.80 10.34 20.38", "F -12.75 10.11 22.30", "H -6.71 6.96 9.86", "H -6.33 5.34 12.19", "H -7.27 3.85 12.37", "H -9.38 5.09 12.61", "H -8.68 6.59 11.97"]}, "run_times": ["rev-vdW-DF2 relaxation of a molecule in VASP, with the learned potential PET-MAD-S choosing the steps, 3 runs (37 atoms): 749 to 2,086 s each on 32 vCPUs (AMD EPYC).", "single points of a molecule in VASP, in rev-vdW-DF2, optB88-vdW, BEEF-vdW (37 atoms): 1,159 s on 32 vCPUs (AMD EPYC).", "single points of a molecule in VASP, in r²SCAN+rVV10 (37 atoms): 684 s on 32 vCPUs (AMD EPYC).", "rev-vdW-DF2 relaxation of a molecule in VASP, with the learned potential PET-MAD-S choosing the steps (2 atoms): 160 s on 8 vCPUs (AMD EPYC).", "single points of a molecule in VASP, in rev-vdW-DF2, optB88-vdW, BEEF-vdW (2 atoms): 206 s on 8 vCPUs (AMD EPYC).", "single points of a molecule in VASP, in r²SCAN+rVV10 (2 atoms): 183 s on 8 vCPUs (AMD EPYC).", "search over packings with the learned potential PET-MAD-S and D3, 12 runs (64 to 128 atoms): 296 to 997 s each on 32 vCPUs (AMD EPYC, Intel Xeon).", "rev-vdW-DF2 relaxation in VASP, with the learned potential PET-MAD-S choosing the steps, 16 runs (56 to 128 atoms): 1,526 to 18,754 s each on 32 vCPUs (AMD EPYC, Intel Xeon).", "rev-vdW-DF2 relaxation in VASP, with the learned potential PET-MAD-S choosing the steps, 5 runs (24 to 40 atoms): 743 to 2,120 s each on 16 vCPUs (AMD EPYC, Intel Xeon).", "single points in VASP, in rev-vdW-DF2, optB88-vdW, BEEF-vdW, 7 runs (56 to 128 atoms): 2,762 to 12,750 s each on 32 vCPUs (AMD EPYC, Intel Xeon).", "single points in VASP, in rev-vdW-DF2, optB88-vdW, BEEF-vdW, 3 runs (24 to 40 atoms): 1,826 to 2,850 s each on 16 vCPUs (AMD EPYC, Intel Xeon).", "single points in VASP, in r²SCAN+rVV10, 6 runs (24 to 128 atoms): 2,411 to 20,113 s each on 32 vCPUs (AMD EPYC).", "single points in VASP, in rev-vdW-DF2, with spin, 3 runs (60 to 128 atoms): 937 to 2,896 s each on 32 vCPUs (AMD EPYC, Intel Xeon).", "search over packings with the learned potential PET-MAD-S and D3, 6 runs (36 to 60 atoms): 161 to 388 s each on 16 vCPUs (AMD EPYC, Intel Xeon)."]}